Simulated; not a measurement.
{"material": "Fd-3m Ge(111) on C2/c Y₂SiO₅(10-1)", "family": "junctions of semiconductors and insulators", "design": {"substrate": "Y2SiO5", "film": "Ge", "fit": 1}, "method": "One abrupt interface between two stoichiometric slabs in vacuum, at 0 K, with the film strained to the substrate. Indices are on the axes of each space group's standard setting. Each crystal was relaxed beforehand in r²SCAN+rVV10 in VASP. The learned potential PET-MAD ranked its faces and endings, and with D3 chose the arrangement, and but for magnetic metals and some other magnets set the film's thinning and inner displacements and each slab's far face, which DFT holds as they are. r²SCAN+rVV10 in our DFT code (PAW, 480 eV, dipole correction) relaxed up to 6 Å on each side of the interface, and the same atoms of each slab alone, for up to three pairs of endings. The values are those of the pair with the highest work of separation less the cost of its two cuts, which is the potential's less what the bare slabs gain in DFT. Band edges are those of the unstrained bulk crystals in HSE06, plus any spin–orbit shift from r²SCAN in VASP, lined up by the atoms' potentials in each slab's middle, and followed to the interface along any field there.", "check_against_measurements": {"summary": "The valence offsets were compared with published measurements on 103 pairs, whatever face was measured, and the conduction offsets on 40, many of them derived from measured gaps. They were 0.91 and 0.93 eV off (root mean square). Half of the valence offsets were within 0.38 eV, but 19 missed by over 1 eV, and the worst by 3.9 eV. Sorted afterwards, those with a face that is said to be made neutral by a partly filled plane, or with a warning of a field, did no better than predicting no change, and those with a gap of over 6 eV were about 1.2 eV off. The work and the dipole are unchecked. About a fifth of the library was added after this comparison: most of its magnets, ordered alloys and semimetals, every crystal of over 24 atoms, and those with Pr, Nd or a noble gas.", "properties": {"valence offset": {"bar": "missed, with a mean error in a change of 0.92 eV, against a bar of 0.35 and 1.76 for predicting no change", "least_change_taken_as_resolved": "0.95 eV"}, "conduction offset": {"bar": "missed, with a mean error in a change of 0.70 eV, against a bar of 0.35 and 1.42 for predicting no change", "least_change_taken_as_resolved": "0.95 eV"}}}, "known_limit": "Our DFT code often warns that a k-mesh, which is shifted off Γ, lacks the crystal's symmetry. For 107 bulk crystals with that warning, the HSE06 gaps were within 0.1 eV of VASP's. Its effect on the slabs is untested.", "warnings": ["Only those faces of Y₂SiO₅ that have small cells were tried, so it may have one of lower energy.", "Nothing tests how far the two crystals would react in time, or whether this interface could be grown. Other faces, endings or oxygen contents can give very different values."], "caution": "Some of these results are doubtful; see the notes after them.", "substrate": {"formula": "Y2SiO5", "space_group": "C2/c", "lattice_lengths_A": [14.412, 6.704, 10.377], "face": "(10-1)", "cells_in_the_ending": 1, "outer_planes_before_relaxing": "O₂, Y₂O₂ at 0.4 Å, Si₂O₂ at 1.2 Å, Y₂O₂ at 1.8 Å", "on_the_relaxed_bare_face": "each element's outermost atom lies at a depth of 0.0 Å for O, 0.6 Å for Y and 1.1 Å for Si", "hse06_gap_eV": 6.56, "r2scan_rvv10_gap_without_spin_orbit_coupling_eV": 5.42, "spin_orbit_coupling_included": true, "bare_ionisation_energy_eV": 7.17, "bare_electron_affinity_eV": 0.61}, "film": {"formula": "Ge", "space_group": "Fd-3m", "lattice_lengths_A": [5.658, 5.658, 5.658], "face": "(111)", "cells_in_the_ending": 1, "outer_planes_before_relaxing": "Ge, Ge at 0.8 Å", "note": "The lattice lengths are the unstrained crystal's, and the bare levels the strained film's.", "hse06_gap_eV": 0.67, "r2scan_rvv10_gap_without_spin_orbit_coupling_eV": 0.44, "spin_orbit_coupling_included": true, "bare_ionisation_energy_eV": 4.83, "bare_electron_affinity_eV": 4.16}, "fit": "6 cells of Ge(111) on 1 of Y₂SiO₅(10-1), with [1-21] along [010], in 83.7 Å² and 218 atoms; the film is strained by +4.0% and −3.3% in the plane and −0.1% along its normal", "values": {"valence_offset_eV": 3.47, "conduction_offset_eV": -2.42, "work_of_separation_J_per_m2": 1.05, "shortest_distance_across_A": 1.89, "interface_dipole_eV": 1.12, "alignment": "straddling (type I), with the lower conduction edge in Ge and the higher valence edge in Ge"}, "standard_errors": {}, "definitions": {"valence_offset_eV": "The film's valence edge less the substrate's.", "conduction_offset_eV": "The film's conduction edge less the substrate's.", "work_of_separation_J_per_m2": "The energy to part the interface into two relaxed slabs, with the film still strained.", "shortest_distance_across_A": "The shortest distance between an atom of the substrate and one of the film.", "interface_dipole_eV": "How far joining raises the film's levels against the substrate's, from where a common vacuum level puts them."}, "search": ["the learned potential PET-MAD, with D3's dispersion, relaxed 32 placings of 2 pairs of endings, and has a work of separation of 1.10 J/m² for this one", "Y₂SiO₅ ends, before relaxing and in one cell of its face, in O₂, Y₂O₂ at 0.4 Å, Si₂O₂ at 1.2 Å, Y₂O₂ at 1.8 Å", "Ge ends, before relaxing and in one cell of its face, in Ge, Ge at 0.8 Å", "the far face of Ge, away from the interface, is capped with hydrogen, which the count of atoms includes"], "other_endings": ["in the same DFT with Y₂SiO₅ ending in O₄, Y₂ at 0.4 Å, Si₂O₂ at 1.0 Å, Y₂O₂ at 1.7 Å, which ranks 0.09 J/m² behind: valence offset +4.11 eV, conduction offset −1.78 eV, dipole +0.75 eV and work of separation 0.84 J/m², with a bare ionisation energy of 8.18 eV for Y₂SiO₅ and Ge–O nearest across (its joined cell's furthest atom, of O, moved 0.63 Å; less sure, for states deep in a bare slab's gap)"], "bonding": "shortest distance across 1.89 Å (Ge–O, the film's atom first); contacts within 1.17 times their covalent radii and 0.7 Å of both atoms' shortest: Ge–O 2.4 per nm² at 1.89–1.90 Å, Ge–Y 6.0 per nm² at 3.09–3.44 Å", "structure": {"cell_A": [[6.704, 0.0, 0.0], [0.0, 12.488, 0.0], [0.0, 0.0, 57.6]], "symbols": "O O O O Y Y Si Si O O Y Y O O O O O O O O Y Y O O Si Si Y Y O O O O O O O O Y Y Si Si O O Y Y O O O O O O O O Y Y O O Si Si Y Y O O O O O O O O Y Y Si Si O O Y Y O O O O O O O O Y Y O O Si Si Y Y O O O O O O O O Y Y Si Si O O Y Y O O O O O O O O Y Y O O Si Si Y Y O O O O Ge Ge Ge Ge Ge Ge Ge Ge Ge Ge Ge Ge Ge Ge H Ge Ge Ge Ge Ge Ge Ge Ge Ge Ge Ge Ge Ge Ge H Ge Ge Ge Ge Ge Ge Ge Ge Ge Ge Ge Ge Ge Ge H Ge Ge Ge Ge Ge Ge Ge Ge Ge Ge Ge Ge Ge Ge H Ge Ge Ge Ge Ge Ge Ge Ge Ge Ge Ge Ge Ge Ge H Ge Ge Ge Ge Ge Ge Ge Ge Ge Ge Ge Ge Ge Ge H", "substrate_atoms": 128, "positions_from_the_learned_potential_A": [[6.11, 12.44, 6.92], [3.95, 6.2, 6.91], [1.37, 5.32, 7.35], [1.98, 11.56, 7.35], [4.15, 11.78, 7.5], [5.9, 5.54, 7.5], [2.78, 5.9, 7.98], [0.57, 12.14, 7.98], [6.0, 3.56, 8.11], [4.06, 9.8, 8.11], [1.89, 9.42, 8.61], [1.46, 3.18, 8.61], [3.22, 4.62, 8.92], [0.14, 10.86, 8.93], [2.46, 7.21, 8.92], [0.9, 0.96, 8.92], [4.38, 12.09, 9.64], [5.68, 5.85, 9.64], [3.31, 2.07, 9.75], [0.04, 8.31, 9.76], [5.1, 9.9, 10.03], [4.96, 3.65, 10.03], [0.61, 3.32, 10.54], [2.74, 9.56, 10.54], [3.93, 0.82, 10.59], [6.12, 7.07, 10.59], [2.55, 7.39, 11.21], [0.8, 1.15, 11.21], [5.23, 1.47, 11.35], [4.82, 7.71, 11.35], [0.48, 6.57, 11.71], [2.87, 0.33, 11.71], [2.92, 5.27, 11.95], [0.43, 11.52, 11.95], [4.77, 10.41, 12.35], [5.29, 4.16, 12.35], [0.85, 4.43, 12.42], [2.5, 10.67, 12.42], [6.09, 11.03, 13.09], [3.96, 4.79, 13.09], [2.7, 8.52, 13.16], [0.65, 2.27, 13.16], [5.06, 1.94, 13.65], [4.99, 8.19, 13.65], [0.01, 9.72, 13.84], [3.34, 3.47, 13.84], [5.72, 12.25, 14.09], [4.33, 6.0, 14.09], [0.98, 4.72, 14.67], [2.37, 10.96, 14.67], [6.7, 7.25, 14.92], [3.36, 1.0, 14.92], [1.64, 2.53, 15.12], [1.71, 8.78, 15.12], [4.0, 8.45, 15.6], [6.06, 2.2, 15.6], [0.61, 5.93, 15.67], [2.74, 12.18, 15.67], [5.86, 0.05, 16.34], [4.2, 6.29, 16.34], [1.94, 6.56, 16.41], [1.41, 0.31, 16.41], [3.79, 11.69, 16.81], [6.27, 5.44, 16.81], [6.27, 10.4, 17.01], [3.79, 4.16, 17.01], [1.41, 3.05, 17.42], [1.94, 9.29, 17.42], [4.2, 9.55, 17.49], [5.86, 3.31, 17.49], [2.74, 3.67, 18.16], [0.61, 9.91, 18.16], [6.06, 1.16, 18.23], [4.0, 7.4, 18.23], [1.71, 7.07, 18.71], [1.64, 0.82, 18.71], [3.36, 2.36, 18.9], [6.7, 8.6, 18.9], [2.37, 4.89, 19.15], [0.98, 11.13, 19.15], [4.33, 9.84, 19.74], [5.72, 3.6, 19.74], [3.34, 12.37, 19.99], [0.01, 6.13, 19.99], [4.99, 7.66, 20.18], [5.06, 1.41, 20.18], [0.65, 1.08, 20.66], [2.7, 7.33, 20.66], [3.96, 11.06, 20.73], [6.09, 4.81, 20.73], [2.51, 5.16, 21.4], [0.85, 11.41, 21.4], [5.29, 11.67, 21.47], [4.76, 5.43, 21.47], [0.42, 4.33, 21.89], [2.92, 10.57, 21.88], [2.89, 3.05, 22.14], [0.46, 9.29, 22.11], [4.81, 8.13, 22.49], [5.25, 1.89, 22.49], [0.83, 2.19, 22.58], [2.52, 8.43, 22.58], [6.11, 8.79, 23.24], [3.95, 2.55, 23.26], [2.7, 6.27, 23.29], [0.66, 0.03, 23.29], [5.0, 12.21, 23.78], [5.07, 5.97, 23.77], [0.08, 7.53, 24.02], [3.29, 1.28, 24.04], [5.66, 9.99, 24.22], [4.41, 3.75, 24.23], [0.78, 2.41, 24.87], [2.57, 8.65, 24.87], [0.0, 5.02, 25.04], [3.34, 11.26, 25.02], [1.5, 0.23, 25.27], [1.87, 6.48, 25.26], [4.05, 6.14, 25.66], [6.03, 12.34, 25.66], [0.65, 3.73, 25.77], [2.72, 9.97, 25.78], [5.88, 10.39, 26.38], [4.22, 4.2, 26.39], [2.08, 4.3, 26.24], [1.32, 10.53, 26.32], [3.75, 9.67, 27.07], [6.37, 3.44, 27.09], [2.62, 11.91, 49.14], [3.68, 9.83, 48.38], [3.68, 9.83, 45.93], [1.38, 9.83, 45.12], [1.36, 9.83, 42.67], [2.43, 11.91, 41.86], [2.47, 11.91, 39.4], [3.54, 9.83, 38.59], [3.59, 9.83, 36.14], [1.31, 9.83, 35.33], [1.31, 9.84, 32.88], [2.37, 11.91, 32.01], [2.34, 12.0, 29.53], [3.45, 9.8, 28.93], [2.64, 11.91, 50.69], [2.62, 3.59, 49.14], [3.68, 1.51, 48.38], [3.68, 1.5, 45.93], [1.38, 1.5, 45.12], [1.36, 1.5, 42.67], [2.43, 3.58, 41.86], [2.47, 3.58, 39.4], [3.54, 1.5, 38.59], [3.59, 1.5, 36.14], [1.31, 1.5, 35.33], [1.28, 1.49, 32.87], [2.33, 3.57, 32.04], [2.39, 3.53, 29.58], [3.38, 1.52, 28.42], [2.64, 3.59, 50.69], [5.97, 1.51, 49.14], [0.32, 11.91, 48.38], [0.32, 11.91, 45.93], [4.74, 11.91, 45.12], [4.71, 11.91, 42.67], [5.78, 1.5, 41.86], [5.82, 1.5, 39.4], [0.19, 11.91, 38.59], [0.24, 11.91, 36.14], [4.66, 11.91, 35.33], [4.64, 11.91, 32.89], [5.68, 1.51, 32.07], [5.53, 1.47, 29.63], [0.02, 11.95, 28.86], [6.0, 1.51, 50.69], [2.62, 7.75, 49.14], [3.68, 5.67, 48.38], [3.68, 5.67, 45.93], [1.38, 5.67, 45.12], [1.36, 5.67, 42.67], [2.43, 7.75, 41.86], [2.47, 7.75, 39.4], [3.54, 5.67, 38.59], [3.59, 5.67, 36.14], [1.31, 5.67, 35.33], [1.3, 5.66, 32.88], [2.35, 7.75, 32.05], [2.22, 7.73, 29.59], [3.38, 5.7, 28.88], [2.64, 7.75, 50.69], [5.97, 5.67, 49.14], [0.32, 3.59, 48.38], [0.32, 3.59, 45.93], [4.74, 3.59, 45.12], [4.71, 3.58, 42.67], [5.78, 5.67, 41.86], [5.82, 5.67, 39.4], [0.19, 3.58, 38.59], [0.24, 3.58, 36.14], [4.66, 3.58, 35.33], [4.62, 3.59, 32.88], [5.72, 5.67, 32.04], [5.7, 5.76, 29.59], [0.0, 3.55, 28.95], [6.0, 5.67, 50.69], [5.97, 9.83, 49.14], [0.32, 7.75, 48.38], [0.32, 7.75, 45.93], [4.74, 7.75, 45.12], [4.71, 7.75, 42.67], [5.78, 9.83, 41.86], [5.82, 9.83, 39.4], [0.19, 7.75, 38.59], [0.24, 7.75, 36.14], [4.66, 7.75, 35.33], [4.64, 7.73, 32.88], [5.71, 9.81, 32.1], [5.8, 9.76, 29.66], [0.06, 7.74, 28.43], [6.0, 9.83, 50.69]], "relaxed_positions_A": [[6.11, 12.44, 6.92], [3.95, 6.2, 6.91], [1.37, 5.32, 7.35], [1.98, 11.56, 7.35], [4.15, 11.78, 7.5], [5.9, 5.54, 7.5], [2.78, 5.9, 7.98], [0.57, 12.14, 7.98], [6.0, 3.56, 8.11], [4.06, 9.8, 8.11], [1.89, 9.42, 8.61], [1.46, 3.18, 8.61], [3.22, 4.62, 8.92], [0.14, 10.86, 8.93], [2.46, 7.21, 8.92], [0.9, 0.96, 8.92], [4.38, 12.09, 9.64], [5.68, 5.85, 9.64], [3.31, 2.07, 9.75], [0.04, 8.31, 9.76], [5.1, 9.9, 10.03], [4.96, 3.65, 10.03], [0.61, 3.32, 10.54], [2.74, 9.56, 10.54], [3.93, 0.82, 10.59], [6.12, 7.07, 10.59], [2.55, 7.39, 11.21], [0.8, 1.15, 11.21], [5.23, 1.47, 11.35], [4.82, 7.71, 11.35], [0.48, 6.57, 11.71], [2.87, 0.33, 11.71], [2.92, 5.27, 11.95], [0.43, 11.52, 11.95], [4.77, 10.41, 12.35], [5.29, 4.16, 12.35], [0.85, 4.43, 12.42], [2.5, 10.67, 12.42], [6.09, 11.03, 13.09], [3.96, 4.79, 13.09], [2.7, 8.52, 13.16], [0.65, 2.27, 13.16], [5.06, 1.94, 13.65], [4.99, 8.19, 13.65], [0.01, 9.72, 13.84], [3.34, 3.47, 13.84], [5.72, 12.25, 14.09], [4.33, 6.0, 14.09], [0.98, 4.72, 14.67], [2.37, 10.96, 14.67], [6.7, 7.25, 14.92], [3.36, 1.0, 14.92], [1.64, 2.53, 15.12], [1.71, 8.78, 15.12], [4.0, 8.45, 15.6], [6.06, 2.2, 15.6], [0.61, 5.93, 15.67], [2.74, 12.18, 15.67], [5.86, 0.05, 16.34], [4.2, 6.29, 16.34], [1.94, 6.56, 16.41], [1.41, 0.31, 16.41], [3.79, 11.69, 16.81], [6.27, 5.44, 16.81], [6.27, 10.4, 17.01], [3.79, 4.16, 17.01], [1.41, 3.05, 17.42], [1.94, 9.29, 17.42], [4.2, 9.55, 17.49], [5.86, 3.31, 17.49], [2.74, 3.67, 18.16], [0.61, 9.91, 18.16], [6.06, 1.16, 18.23], [4.0, 7.4, 18.23], [1.71, 7.07, 18.71], [1.64, 0.82, 18.71], [3.36, 2.36, 18.9], [6.7, 8.6, 18.9], [2.37, 4.89, 19.15], [0.98, 11.13, 19.15], [4.33, 9.84, 19.74], [5.72, 3.6, 19.74], [3.34, 12.37, 19.99], [0.01, 6.13, 19.99], [4.99, 7.66, 20.18], [5.06, 1.41, 20.18], [0.65, 1.08, 20.66], [2.7, 7.33, 20.66], [3.96, 11.06, 20.73], [6.09, 4.81, 20.73], [2.5, 5.17, 21.4], [0.85, 11.41, 21.4], [5.29, 11.68, 21.47], [4.76, 5.43, 21.47], [0.43, 4.32, 21.88], [2.92, 10.56, 21.88], [2.89, 3.05, 22.11], [0.46, 9.29, 22.1], [4.8, 8.13, 22.49], [5.25, 1.89, 22.49], [0.83, 2.19, 22.58], [2.52, 8.43, 22.58], [6.11, 8.79, 23.23], [3.95, 2.55, 23.25], [2.7, 6.28, 23.29], [0.66, 0.03, 23.28], [5.01, 12.21, 23.77], [5.05, 5.97, 23.77], [0.08, 7.52, 24.01], [3.28, 1.28, 24.02], [5.68, 9.99, 24.21], [4.38, 3.75, 24.23], [0.81, 2.42, 24.87], [2.55, 8.66, 24.87], [-0.01, 5.02, 25.03], [3.34, 11.26, 25.01], [1.51, 0.24, 25.26], [1.85, 6.49, 25.26], [4.02, 6.13, 25.67], [6.04, 12.36, 25.66], [0.65, 3.73, 25.78], [2.72, 9.97, 25.78], [5.87, 10.4, 26.38], [4.21, 4.19, 26.39], [2.06, 4.33, 26.29], [1.32, 10.55, 26.33], [3.75, 9.67, 27.05], [6.35, 3.43, 27.07], [2.63, 11.91, 49.09], [3.69, 9.83, 48.33], [3.69, 9.83, 45.88], [1.4, 9.83, 45.07], [1.37, 9.82, 42.62], [2.44, 11.91, 41.81], [2.49, 11.91, 39.35], [3.56, 9.82, 38.54], [3.61, 9.82, 36.09], [1.32, 9.82, 35.28], [1.31, 9.84, 32.83], [2.37, 11.91, 31.98], [2.36, 11.98, 29.5], [3.45, 9.79, 28.92], [2.66, 11.91, 50.64], [2.63, 3.59, 49.09], [3.69, 1.5, 48.33], [3.69, 1.5, 45.88], [1.4, 1.5, 45.07], [1.37, 1.5, 42.62], [2.44, 3.58, 41.81], [2.49, 3.58, 39.35], [3.56, 1.5, 38.54], [3.61, 1.5, 36.09], [1.32, 1.5, 35.28], [1.28, 1.49, 32.81], [2.35, 3.57, 31.99], [2.38, 3.48, 29.51], [3.39, 1.48, 28.34], [2.66, 3.58, 50.64], [5.98, 1.5, 49.09], [0.34, 11.91, 48.33], [0.34, 11.91, 45.88], [4.75, 11.91, 45.07], [4.72, 11.91, 42.62], [5.79, 1.5, 41.81], [5.84, 1.5, 39.35], [0.21, 11.91, 38.54], [0.25, 11.91, 36.09], [4.68, 11.91, 35.28], [4.64, 11.9, 32.84], [5.68, 1.49, 32.04], [5.52, 1.46, 29.58], [0.03, 11.93, 28.92], [6.01, 1.5, 50.64], [2.63, 7.75, 49.09], [3.69, 5.67, 48.33], [3.69, 5.66, 45.88], [1.4, 5.66, 45.07], [1.37, 5.66, 42.62], [2.44, 7.74, 41.81], [2.49, 7.74, 39.35], [3.56, 5.66, 38.54], [3.61, 5.66, 36.09], [1.32, 5.66, 35.28], [1.3, 5.65, 32.83], [2.34, 7.74, 32.02], [2.21, 7.72, 29.55], [3.39, 5.67, 28.97], [2.66, 7.75, 50.64], [5.98, 5.67, 49.09], [0.34, 3.58, 48.33], [0.34, 3.58, 45.88], [4.75, 3.58, 45.07], [4.72, 3.58, 42.62], [5.79, 5.66, 41.81], [5.84, 5.66, 39.35], [0.21, 3.58, 38.54], [0.25, 3.58, 36.09], [4.68, 3.58, 35.28], [4.64, 3.59, 32.82], [5.72, 5.67, 32.02], [5.73, 5.77, 29.54], [-0.0, 3.55, 28.93], [6.01, 5.67, 50.64], [5.98, 9.83, 49.09], [0.34, 7.75, 48.33], [0.34, 7.74, 45.88], [4.75, 7.74, 45.07], [4.72, 7.74, 42.62], [5.79, 9.82, 41.81], [5.84, 9.82, 39.35], [0.21, 7.74, 38.54], [0.25, 7.74, 36.09], [4.68, 7.74, 35.28], [4.63, 7.73, 32.82], [5.72, 9.81, 32.06], [5.79, 9.73, 29.62], [0.07, 7.74, 28.35], [6.01, 9.83, 50.64]], "largest_force_eV_per_A": 0.025}, "notes_on_the_results": {"warnings": ["Alone, the slab of Ge has states deep in its gap, as a face that isn't fully reconstructed does. Its bare levels, the dipole and the work may therefore be far from a real surface's, and so may the line-up where the crystals hardly bond.", "The joined cell has next to no gap in r²SCAN, so the offsets depend on how the states there are filled."]}, "run_times": ["structure search with the learned potential PET-MAD and D3 (218 atoms): 639 s on 16 vCPUs (AMD EPYC).", "r²SCAN+rVV10 potentials and edges of a bulk crystal in our DFT code, 2 runs (2 to 32 atoms): 3 to 22 s each on 16 vCPUs (AMD EPYC, Intel Xeon).", "HSE06 band edges of a bulk crystal in our DFT code (32 atoms): 7 s on 60 vCPUs (AMD EPYC).", "HSE06 band edges of a bulk crystal in our DFT code (2 atoms): 4 s on 16 vCPUs (AMD EPYC).", "r²SCAN+rVV10 relaxation of a slab in our DFT code, 5 runs (90 to 218 atoms): 152 to 2,177 s each on 16 vCPUs (AMD EPYC).", "r²SCAN+rVV10 single point of a slab in our DFT code, 5 runs (90 to 218 atoms): 59 to 889 s each on 16 vCPUs (AMD EPYC, Intel Xeon)."]}